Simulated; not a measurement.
{"formula": "Li6PoO6", "space_group": "R-3m", "property": "band gap", "method": {"name": "HSE06, without phonons or spin–orbit coupling, but for the values that name the coupling", "program": "dft", "known_error": "In our tests on 150 semiconductors to which it gave 1 to 4 eV, HSE06 missed the measured gap by 0.3 eV on average, and was up to about 1 eV too narrow in ionic ones."}, "notes": ["The change that spin–orbit coupling makes to the gap is from HSE06 made self-consistent with it.", "The remaining notes are on the crystal's structure and ground state.", "Nearly all the compounds of Po from which the hull is built are copies of like elements' compounds, so a missing competing phase is likelier than usual."], "values": {"band_gap_eV": 3.15, "gap_type": "direct", "valence_top_at": "Γ", "conduction_bottom_at": "Γ", "least_direct_gap_eV": 3.15, "band_gap_with_spin_orbit_eV": 3.19, "least_direct_gap_with_spin_orbit_eV": 3.19}, "structure": {"cell": {"a": 8.279, "c": 7.314}, "sites": [["Li", "18f", 0.3527, 0, 0], ["Po", "3a", 0, 0, 0], ["O", "18h", 0.1217, 0.8783, 0.1484]], "relaxed_in": "r²SCAN", "starting_structure": "a guess, made by putting other elements into another crystal's structure, with its cell estimated from like compounds, by learned potentials and a fit to DFT's volumes"}, "ground_state": {"method": "r²SCAN", "program": "dft", "energy_above_hull_meV_per_atom": 0, "band_gap_eV": 2.04, "band_gap_with_spin_orbit_eV": 2.08, "magnetic_order": "none"}, "notes_on_the_results": {"notes": ["The remaining notes are on the crystal's structure and ground state.", "An estimate puts this formula's other structure higher. It rests on a stored DFT result in the DFT code's r²SCAN."]}, "run_times": {"this_property": ["HSE06 single point with band energies (13 atoms, 80 k-points, bands at 2 k-points): 19 s on 16 vCPUs (AMD EPYC).", "HSE06 single point (13 atoms, 3×3×3 k-mesh): 8 s on 16 vCPUs (AMD EPYC).", "HSE06+SOC single point (13 atoms, 3×3×3 k-mesh): 35 s on 16 vCPUs (AMD EPYC).", "Together these used 17 vCPU-minutes."]}}